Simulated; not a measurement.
{"material": "I4/mmm Sr₃Ti₂O₇(001) on C2/m Sc₂Si₂O₇(110)", "family": "junctions of semiconductors and insulators", "design": {"substrate": "Sc2Si2O7", "film": "Sr3Ti2O7", "fit": 1}, "method": "One abrupt interface between two stoichiometric slabs in vacuum, at 0 K, with the film strained to the substrate. Indices are on the axes of each space group's standard setting. Each crystal was relaxed beforehand in r²SCAN+rVV10 in VASP. The learned potential PET-MAD ranked its faces and endings, and with D3 chose the arrangement, and but for magnetic metals and some other magnets set the film's thinning and inner displacements and each slab's far face, which DFT holds as they are. r²SCAN+rVV10 in our DFT code (PAW, 480 eV, dipole correction) relaxed up to 6 Å on each side of the interface, and the same atoms of each slab alone, for up to three pairs of endings. The values are those of the pair with the highest work of separation less the cost of its two cuts, which is the potential's less what the bare slabs gain in DFT. Band edges are those of the unstrained bulk crystals in HSE06, plus any spin–orbit shift from r²SCAN in VASP, lined up by the atoms' potentials in each slab's middle, and followed to the interface along any field there.", "check_against_measurements": {"summary": "The valence offsets were compared with published measurements on 103 pairs, whatever face was measured, and the conduction offsets on 40, many of them derived from measured gaps. They were 0.91 and 0.93 eV off (root mean square). Half of the valence offsets were within 0.38 eV, but 19 missed by over 1 eV, and the worst by 3.9 eV. Sorted afterwards, those with a face that is said to be made neutral by a partly filled plane, or with a warning of a field, did no better than predicting no change, and those with a gap of over 6 eV were about 1.2 eV off. The work and the dipole are unchecked. About a fifth of the library was added after this comparison: most of its magnets, ordered alloys and semimetals, every crystal of over 24 atoms, and those with Pr, Nd or a noble gas.", "properties": {"valence offset": {"bar": "missed, with a mean error in a change of 0.92 eV, against a bar of 0.35 and 1.76 for predicting no change", "least_change_taken_as_resolved": "0.95 eV"}, "conduction offset": {"bar": "missed, with a mean error in a change of 0.70 eV, against a bar of 0.35 and 1.42 for predicting no change", "least_change_taken_as_resolved": "0.95 eV"}}}, "known_limit": "Our DFT code often warns that a k-mesh, which is shifted off Γ, lacks the crystal's symmetry. For 107 bulk crystals with that warning, the HSE06 gaps were within 0.1 eV of VASP's. Its effect on the slabs is untested.", "warnings": ["Nothing tests how far the two crystals would react in time, or whether this interface could be grown. Other faces, endings or oxygen contents can give very different values."], "caution": "Some of these results are doubtful; see the notes after them.", "substrate": {"formula": "Sc2Si2O7", "space_group": "C2/m", "lattice_lengths_A": [6.513, 8.496, 4.681], "face": "(110)", "cells_in_the_ending": 1, "outer_planes_before_relaxing": "O₂, Sc at 0.4 Å, Si at 0.9 Å, O at 1.6 Å", "on_the_relaxed_bare_face": "each element's outermost atom lies at a depth of 0.0 Å for O, 0.7 Å for Sc and 0.9 Å for Si", "hse06_gap_eV": 6.39, "r2scan_rvv10_gap_without_spin_orbit_coupling_eV": 4.94, "spin_orbit_coupling_included": false, "bare_ionisation_energy_eV": 8.66, "bare_electron_affinity_eV": 2.28}, "film": {"formula": "Sr3Ti2O7", "space_group": "I4/mmm", "lattice_lengths_A": [3.896, 3.896, 20.329], "face": "(001)", "cells_in_the_ending": 1, "outer_planes_before_relaxing": "SrO, TiO₂ at 2.0 Å", "on_the_relaxed_bare_face": "each element's outermost atom lies at a depth of 0.0 Å for O, 0.2 Å for Sr and 1.9 Å for Ti", "note": "The lattice lengths are the unstrained crystal's, and the bare levels the strained film's.", "hse06_gap_eV": 3.45, "r2scan_rvv10_gap_without_spin_orbit_coupling_eV": 2.35, "spin_orbit_coupling_included": true, "bare_ionisation_energy_eV": 4.66, "bare_electron_affinity_eV": 1.2}, "fit": "5 cells of Sr₃Ti₂O₇(001) on 3 of Sc₂Si₂O₇(110), with [1-10] along [1-10], in 74.5 Å² and 252 atoms; the film is strained by +2.6% and −4.3% in the plane and +0.8% along its normal", "values": {"valence_offset_eV": 0.99, "conduction_offset_eV": -1.94, "work_of_separation_J_per_m2": 1.03, "shortest_distance_across_A": 1.96, "interface_dipole_eV": -3.02, "alignment": "straddling (type I), with the lower conduction edge in Sr₃Ti₂O₇ and the higher valence edge in Sr₃Ti₂O₇"}, "standard_errors": {}, "definitions": {"valence_offset_eV": "The film's valence edge less the substrate's.", "conduction_offset_eV": "The film's conduction edge less the substrate's.", "work_of_separation_J_per_m2": "The energy to part the interface into two relaxed slabs, with the film still strained.", "shortest_distance_across_A": "The shortest distance between an atom of the substrate and one of the film.", "interface_dipole_eV": "How far joining raises the film's levels against the substrate's, from where a common vacuum level puts them."}, "search": ["the learned potential PET-MAD, with D3's dispersion, relaxed 32 placings, and has a work of separation of 1.06 J/m² for this one", "Sc₂Si₂O₇ ends, before relaxing and in one cell of its face, in O₂, Sc at 0.4 Å, Si at 0.9 Å, O at 1.6 Å", "Sr₃Ti₂O₇ ends, before relaxing and in one cell of its face, in SrO, TiO₂ at 2.0 Å"], "other_endings": [], "bonding": "shortest distance across 1.96 Å (O–Sc, the film's atom first); contacts within 1.17 times their covalent radii and 0.7 Å of both atoms' shortest: O–Sc 2.7 per nm² at 1.96–2.04 Å, Sr–O 8.1 per nm² at 2.43–2.69 Å, Sr–Si 1.3 per nm² at 3.23 Å", "structure": {"cell_A": [[-0.717, 5.304, 0.0], [-14.043, 0.0, 0.0], [0.0, 0.0, 53.76]], "symbols": "O O Sc Si O O O Si Sc O O O O Sc Si O O O Si Sc O O O O Sc Si O O O Si Sc O O O O Sc Si O O O Si Sc O O O O Sc Si O O O Si Sc O O O O Sc Si O O O Si Sc O O O O Sc Si O O O Si Sc O O O O Sc Si O O O Si Sc O O O O Sc Si O O O Si Sc O O O O Sc Si O O O Si Sc O O O O Sc Si O O O Si Sc O O O O Sc Si O O O Si Sc O O O Sr Ti O O Sr O O O Ti Sr O O Sr Ti O O Sr O O O Ti Sr O O Sr Ti O O Sr O O O Ti Sr O O Sr Ti O O Sr O O O Ti Sr O O Sr Ti O O Sr O O O Ti Sr O O Sr Ti O O Sr O O O Ti Sr O O Sr Ti O O Sr O O O Ti Sr O O Sr Ti O O Sr O O O Ti Sr O O Sr Ti O O Sr O O O Ti Sr O O Sr Ti O O Sr O O O Ti Sr O", "substrate_atoms": 132, "positions_from_the_learned_potential_A": [[-6.74, 0.29, 7.29], [-9.76, 2.59, 7.05], [-8.34, 3.84, 7.72], [-5.98, 1.57, 7.93], [-7.08, 2.56, 8.7], [-5.01, 1.01, 9.13], [-8.98, 4.14, 9.59], [-9.15, 0.02, 10.28], [-7.57, 2.89, 10.72], [-6.45, 4.66, 11.06], [-8.23, 0.98, 11.23], [-6.17, 2.13, 12.21], [-8.7, 3.8, 12.21], [-6.83, 0.2, 12.64], [-5.24, 3.16, 13.07], [-6.17, 4.28, 13.82], [-9.17, 2.3, 14.22], [-7.49, 0.33, 14.62], [-8.42, 1.45, 15.36], [-6.83, 4.41, 15.79], [-4.96, 0.81, 16.22], [-7.49, 2.48, 16.22], [-5.45, 3.63, 17.3], [-7.99, 5.3, 17.3], [-6.11, 1.7, 17.73], [-9.2, 4.66, 18.16], [-9.42, 0.47, 18.9], [-8.45, 3.8, 19.3], [-6.78, 1.83, 19.7], [-7.7, 2.95, 20.44], [-5.4, 0.61, 20.88], [-8.92, 2.31, 21.31], [-6.78, 3.98, 21.3], [-9.42, 5.16, 22.36], [-6.51, 1.43, 22.48], [-5.35, 3.22, 22.62], [-7.82, 0.87, 23.28], [-8.64, 2.09, 23.97], [-8.01, 5.23, 24.52], [-5.76, 3.77, 24.45], [-6.82, 4.57, 25.38], [-9.26, 2.56, 26.02], [-7.23, 3.33, 26.35], [-5.35, 0.42, 26.22], [-2.05, 0.29, 7.29], [-5.08, 2.59, 7.05], [-3.65, 3.84, 7.72], [-1.3, 1.57, 7.93], [-2.4, 2.56, 8.7], [-0.33, 1.01, 9.13], [-4.29, 4.14, 9.59], [-4.47, 0.02, 10.28], [-2.88, 2.89, 10.72], [-1.77, 4.66, 11.06], [-3.55, 0.98, 11.23], [-1.49, 2.13, 12.21], [-4.02, 3.8, 12.21], [-2.15, 0.2, 12.64], [-0.56, 3.16, 13.07], [-1.49, 4.28, 13.82], [-4.49, 2.3, 14.22], [-2.81, 0.33, 14.62], [-3.74, 1.45, 15.36], [-2.15, 4.41, 15.79], [-0.28, 0.81, 16.22], [-2.81, 2.48, 16.22], [-0.77, 3.63, 17.3], [-3.3, 5.3, 17.3], [-1.43, 1.7, 17.73], [-4.52, 4.66, 18.16], [-4.74, 0.47, 18.9], [-3.77, 3.8, 19.3], [-2.1, 1.83, 19.7], [-3.02, 2.95, 20.44], [-0.72, 0.61, 20.88], [-4.23, 2.27, 21.25], [-2.09, 3.96, 21.32], [-4.66, 5.13, 22.18], [-1.84, 1.48, 22.48], [-0.68, 3.21, 22.87], [-3.1, 0.77, 23.22], [-4.08, 1.88, 23.92], [-3.26, 5.06, 24.34], [-1.27, 3.47, 24.94], [-2.44, 4.45, 25.58], [-4.97, 2.31, 25.67], [-3.44, 3.39, 26.38], [-1.0, 0.36, 26.38], [-11.42, 0.29, 7.29], [-0.4, 2.59, 7.05], [-13.02, 3.84, 7.72], [-10.66, 1.57, 7.93], [-11.77, 2.56, 8.7], [-9.69, 1.01, 9.13], [-13.66, 4.14, 9.59], [-13.83, 0.02, 10.28], [-12.25, 2.89, 10.72], [-11.13, 4.66, 11.06], [-12.91, 0.98, 11.23], [-10.85, 2.13, 12.21], [-13.38, 3.8, 12.21], [-11.51, 0.2, 12.64], [-9.92, 3.16, 13.07], [-10.85, 4.28, 13.82], [-13.85, 2.3, 14.22], [-12.17, 0.33, 14.62], [-13.1, 1.45, 15.36], [-11.51, 4.41, 15.79], [-9.64, 0.81, 16.22], [-12.17, 2.48, 16.22], [-10.13, 3.63, 17.3], [-12.67, 5.3, 17.3], [-10.8, 1.7, 17.73], [-13.89, 4.66, 18.16], [-14.1, 0.47, 18.9], [-13.14, 3.8, 19.3], [-11.46, 1.83, 19.7], [-12.39, 2.95, 20.44], [-10.08, 0.61, 20.88], [-13.61, 2.32, 21.32], [-11.45, 3.98, 21.31], [-14.11, 5.16, 22.42], [-11.22, 1.49, 22.47], [-10.06, 3.22, 22.83], [-12.49, 0.89, 23.31], [-13.38, 2.04, 24.04], [-12.58, 5.3, 24.5], [-10.5, 3.68, 24.83], [-11.56, 4.69, 25.59], [-14.09, 2.36, 26.11], [-12.5, 3.68, 26.47], [-9.98, 0.6, 26.28], [-8.71, 0.96, 46.71], [-9.05, 3.63, 46.52], [-8.69, 0.98, 44.79], [-10.61, 4.66, 44.76], [-7.88, 5.19, 44.74], [-9.06, 3.62, 42.76], [-8.71, 0.96, 42.77], [-7.51, 2.55, 40.82], [-10.25, 2.02, 40.82], [-8.7, 0.96, 40.79], [-9.06, 3.62, 39.0], [-8.7, 0.96, 38.82], [-9.06, 3.62, 36.51], [-8.7, 0.96, 36.33], [-9.06, 3.62, 34.53], [-7.87, 5.21, 34.51], [-10.61, 4.67, 34.51], [-8.63, 0.96, 32.5], [-8.96, 3.63, 32.47], [-10.28, 1.95, 30.64], [-7.65, 2.3, 30.35], [-9.0, 3.55, 30.62], [-8.96, 0.73, 28.63], [-9.53, 3.09, 27.9], [-11.8, 3.08, 46.71], [-11.43, 0.44, 46.52], [-11.79, 3.1, 44.79], [-12.99, 1.48, 44.76], [-10.26, 2.0, 44.74], [-11.43, 0.44, 42.76], [-11.8, 3.08, 42.77], [-10.61, 4.67, 40.82], [-13.35, 4.14, 40.82], [-11.8, 3.08, 40.79], [-11.44, 0.43, 39.0], [-11.8, 3.08, 38.82], [-11.44, 0.43, 36.51], [-11.8, 3.09, 36.33], [-11.44, 0.43, 34.53], [-10.25, 2.02, 34.51], [-12.99, 1.49, 34.51], [-11.78, 3.07, 32.52], [-11.45, 0.38, 32.58], [-13.38, 4.07, 30.62], [-10.61, 4.55, 30.47], [-11.44, 0.41, 30.54], [-11.86, 3.02, 28.72], [-11.57, 0.42, 28.73], [-3.23, 2.02, 46.71], [-3.58, 4.69, 46.52], [-3.22, 2.04, 44.79], [-4.42, 0.42, 44.76], [-1.69, 0.94, 44.74], [-3.58, 4.68, 42.76], [-3.23, 2.02, 42.77], [-2.04, 3.61, 40.82], [-4.78, 3.08, 40.82], [-3.23, 2.02, 40.79], [-3.59, 4.68, 39.0], [-3.23, 2.02, 38.82], [-3.59, 4.68, 36.51], [-3.23, 2.03, 36.33], [-3.59, 4.68, 34.53], [-1.68, 0.96, 34.51], [-4.42, 0.43, 34.51], [-3.3, 2.03, 32.53], [-3.51, 4.68, 32.59], [-4.82, 3.14, 30.7], [-2.02, 3.61, 30.42], [-3.58, 4.76, 30.5], [-3.0, 2.11, 28.56], [-3.7, 4.82, 28.72], [-0.86, 5.2, 46.71], [-0.48, 2.57, 46.52], [-0.84, 5.22, 44.79], [-2.05, 3.6, 44.76], [-13.36, 4.12, 44.74], [-0.49, 2.56, 42.76], [-0.85, 5.2, 42.77], [-12.99, 1.49, 40.82], [-1.68, 0.96, 40.82], [-0.85, 5.21, 40.79], [-0.49, 2.56, 39.0], [-0.85, 5.2, 38.82], [-0.49, 2.55, 36.51], [-0.85, 5.21, 36.33], [-0.49, 2.56, 34.53], [-13.35, 4.14, 34.51], [-2.04, 3.61, 34.51], [-0.87, 5.21, 32.56], [-0.55, 2.57, 32.55], [-1.69, 1.0, 30.56], [-13.07, 1.43, 30.61], [-0.49, 2.57, 30.71], [-0.79, 5.19, 28.67], [-0.42, 2.52, 28.11], [-6.33, 4.14, 46.71], [-5.95, 1.5, 46.52], [-6.31, 4.16, 44.79], [-7.52, 2.54, 44.76], [-4.79, 3.06, 44.74], [-5.96, 1.5, 42.76], [-6.33, 4.14, 42.77], [-4.42, 0.43, 40.82], [-7.87, 5.2, 40.82], [-6.32, 4.15, 40.79], [-5.97, 1.49, 39.0], [-6.32, 4.14, 38.82], [-5.97, 1.49, 36.51], [-6.32, 4.15, 36.33], [-5.97, 1.49, 34.53], [-4.78, 3.08, 34.51], [-7.52, 2.55, 34.51], [-6.25, 4.21, 32.54], [-6.09, 1.5, 32.56], [-7.89, 4.99, 30.21], [-4.48, 0.43, 30.74], [-5.86, 1.64, 30.38], [-6.14, 4.33, 28.51], [-5.57, 1.74, 28.59]], "relaxed_positions_A": [[-6.74, 0.29, 7.29], [-9.76, 2.59, 7.05], [-8.34, 3.84, 7.72], [-5.98, 1.57, 7.93], [-7.08, 2.56, 8.7], [-5.01, 1.01, 9.13], [-8.98, 4.14, 9.59], [-9.15, 0.02, 10.28], [-7.57, 2.89, 10.72], [-6.45, 4.66, 11.06], [-8.23, 0.98, 11.23], [-6.17, 2.13, 12.21], [-8.7, 3.8, 12.21], [-6.83, 0.2, 12.64], [-5.24, 3.16, 13.07], [-6.17, 4.28, 13.82], [-9.17, 2.3, 14.22], [-7.49, 0.33, 14.62], [-8.42, 1.45, 15.36], [-6.83, 4.41, 15.79], [-4.96, 0.81, 16.22], [-7.49, 2.48, 16.22], [-5.45, 3.63, 17.3], [-7.99, 5.3, 17.3], [-6.11, 1.7, 17.73], [-9.2, 4.66, 18.16], [-9.42, 0.47, 18.9], [-8.45, 3.8, 19.3], [-6.78, 1.83, 19.7], [-7.7, 2.95, 20.44], [-5.4, 0.61, 20.88], [-8.92, 2.31, 21.3], [-6.77, 3.97, 21.3], [-9.42, 5.16, 22.35], [-6.5, 1.42, 22.48], [-5.34, 3.22, 22.62], [-7.81, 0.86, 23.28], [-8.64, 2.08, 23.96], [-8.02, 5.21, 24.52], [-5.76, 3.77, 24.46], [-6.82, 4.56, 25.38], [-9.27, 2.55, 26.01], [-7.24, 3.32, 26.35], [-5.36, 0.41, 26.22], [-2.05, 0.29, 7.29], [-5.08, 2.59, 7.05], [-3.65, 3.84, 7.72], [-1.3, 1.57, 7.93], [-2.4, 2.56, 8.7], [-0.33, 1.01, 9.13], [-4.29, 4.14, 9.59], [-4.47, 0.02, 10.28], [-2.88, 2.89, 10.72], [-1.77, 4.66, 11.06], [-3.55, 0.98, 11.23], [-1.49, 2.13, 12.21], [-4.02, 3.8, 12.21], [-2.15, 0.2, 12.64], [-0.56, 3.16, 13.07], [-1.49, 4.28, 13.82], [-4.49, 2.3, 14.22], [-2.81, 0.33, 14.62], [-3.74, 1.45, 15.36], [-2.15, 4.41, 15.79], [-0.28, 0.81, 16.22], [-2.81, 2.48, 16.22], [-0.77, 3.63, 17.3], [-3.3, 5.3, 17.3], [-1.43, 1.7, 17.73], [-4.52, 4.66, 18.16], [-4.74, 0.47, 18.9], [-3.77, 3.8, 19.3], [-2.1, 1.83, 19.7], [-3.02, 2.95, 20.44], [-0.72, 0.61, 20.88], [-4.23, 2.26, 21.25], [-2.09, 3.96, 21.32], [-4.66, 5.13, 22.18], [-1.84, 1.48, 22.48], [-0.68, 3.21, 22.88], [-3.1, 0.77, 23.22], [-4.08, 1.88, 23.93], [-3.26, 5.05, 24.33], [-1.27, 3.46, 24.93], [-2.44, 4.44, 25.58], [-4.97, 2.3, 25.68], [-3.43, 3.38, 26.38], [-1.0, 0.35, 26.38], [-11.42, 0.29, 7.29], [-0.4, 2.59, 7.05], [-13.02, 3.84, 7.72], [-10.66, 1.57, 7.93], [-11.77, 2.56, 8.7], [-9.69, 1.01, 9.13], [-13.66, 4.14, 9.59], [-13.83, 0.02, 10.28], [-12.25, 2.89, 10.72], [-11.13, 4.66, 11.06], [-12.91, 0.98, 11.23], [-10.85, 2.13, 12.21], [-13.38, 3.8, 12.21], [-11.51, 0.2, 12.64], [-9.92, 3.16, 13.07], [-10.85, 4.28, 13.82], [-13.85, 2.3, 14.22], [-12.17, 0.33, 14.62], [-13.1, 1.45, 15.36], [-11.51, 4.41, 15.79], [-9.64, 0.81, 16.22], [-12.17, 2.48, 16.22], [-10.13, 3.63, 17.3], [-12.67, 5.3, 17.3], [-10.8, 1.7, 17.73], [-13.89, 4.66, 18.16], [-14.1, 0.47, 18.9], [-13.14, 3.8, 19.3], [-11.46, 1.83, 19.7], [-12.39, 2.95, 20.44], [-10.08, 0.61, 20.88], [-13.61, 2.32, 21.32], [-11.45, 3.97, 21.3], [-14.11, 5.16, 22.41], [-11.21, 1.48, 22.47], [-10.05, 3.22, 22.83], [-12.48, 0.88, 23.31], [-13.38, 2.04, 24.03], [-12.59, 5.29, 24.5], [-10.51, 3.67, 24.81], [-11.56, 4.68, 25.59], [-14.08, 2.34, 26.11], [-12.49, 3.66, 26.47], [-9.98, 0.59, 26.27], [-8.71, 0.97, 46.73], [-9.05, 3.64, 46.54], [-8.69, 0.99, 44.8], [-10.62, 4.68, 44.78], [-7.89, 5.2, 44.76], [-9.06, 3.64, 42.77], [-8.71, 0.97, 42.79], [-7.52, 2.57, 40.84], [-10.25, 2.04, 40.83], [-8.71, 0.98, 40.81], [-9.06, 3.63, 39.01], [-8.71, 0.98, 38.84], [-9.06, 3.63, 36.52], [-8.71, 0.98, 36.35], [-9.06, 3.63, 34.55], [-7.87, 5.22, 34.52], [-10.61, 4.69, 34.52], [-8.63, 0.98, 32.52], [-8.97, 3.65, 32.49], [-10.28, 1.96, 30.64], [-7.65, 2.34, 30.35], [-9.01, 3.57, 30.65], [-8.97, 0.75, 28.64], [-9.55, 3.09, 27.87], [-11.81, 3.09, 46.73], [-11.43, 0.46, 46.54], [-11.79, 3.11, 44.8], [-13.0, 1.5, 44.78], [-10.27, 2.02, 44.76], [-11.44, 0.45, 42.77], [-11.8, 3.1, 42.79], [-10.61, 4.69, 40.84], [-13.35, 4.16, 40.83], [-11.8, 3.1, 40.81], [-11.44, 0.45, 39.01], [-11.8, 3.1, 38.84], [-11.44, 0.45, 36.52], [-11.8, 3.1, 36.35], [-11.44, 0.45, 34.55], [-10.25, 2.04, 34.52], [-12.99, 1.51, 34.52], [-11.79, 3.08, 32.54], [-11.45, 0.39, 32.59], [-13.39, 4.08, 30.63], [-10.62, 4.56, 30.48], [-11.45, 0.43, 30.55], [-11.87, 3.03, 28.73], [-11.58, 0.43, 28.74], [-3.24, 2.03, 46.73], [-3.58, 4.7, 46.54], [-3.22, 2.05, 44.8], [-4.43, 0.44, 44.78], [-1.7, 0.96, 44.76], [-3.58, 4.7, 42.77], [-3.24, 2.04, 42.79], [-2.04, 3.63, 40.84], [-4.78, 3.1, 40.83], [-3.23, 2.04, 40.81], [-3.59, 4.69, 39.01], [-3.23, 2.04, 38.84], [-3.59, 4.69, 36.52], [-3.23, 2.04, 36.35], [-3.59, 4.69, 34.55], [-1.68, 0.98, 34.52], [-4.42, 0.45, 34.52], [-3.31, 2.04, 32.55], [-3.51, 4.7, 32.6], [-4.81, 3.15, 30.7], [-2.03, 3.62, 30.42], [-3.59, 4.76, 30.52], [-3.0, 2.12, 28.58], [-3.71, 4.84, 28.73], [-0.86, 5.22, 46.73], [-0.48, 2.58, 46.54], [-0.84, 5.24, 44.8], [-2.05, 3.62, 44.78], [-13.36, 4.14, 44.76], [-0.49, 2.58, 42.77], [-0.86, 5.22, 42.79], [-12.99, 1.51, 40.84], [-1.69, 0.98, 40.83], [-0.85, 5.22, 40.81], [-0.49, 2.57, 39.01], [-0.85, 5.22, 38.84], [-0.5, 2.57, 36.52], [-0.85, 5.22, 36.35], [-0.49, 2.57, 34.55], [-13.35, 4.16, 34.52], [-2.04, 3.63, 34.52], [-0.88, 5.22, 32.57], [-0.55, 2.58, 32.56], [-1.69, 1.01, 30.58], [-13.07, 1.44, 30.62], [-0.5, 2.58, 30.72], [-0.8, 5.2, 28.68], [-0.43, 2.53, 28.1], [-6.33, 4.16, 46.73], [-5.96, 1.52, 46.54], [-6.31, 4.18, 44.8], [-7.52, 2.56, 44.78], [-4.79, 3.08, 44.76], [-5.96, 1.52, 42.77], [-6.33, 4.16, 42.79], [-4.42, 0.45, 40.84], [-7.88, 5.22, 40.83], [-6.33, 4.16, 40.81], [-5.97, 1.51, 39.01], [-6.33, 4.16, 38.84], [-5.97, 1.51, 36.52], [-6.33, 4.16, 36.35], [-5.97, 1.51, 34.55], [-4.78, 3.1, 34.52], [-7.52, 2.57, 34.52], [-6.25, 4.22, 32.55], [-6.09, 1.52, 32.57], [-7.9, 5.02, 30.23], [-4.49, 0.44, 30.75], [-5.86, 1.64, 30.39], [-6.15, 4.33, 28.53], [-5.57, 1.76, 28.59]], "largest_force_eV_per_A": 0.013}, "notes_on_the_results": {"warnings": ["The crystals have begun to react or mix, and the values include that. These atoms have lost at least half of their shortest bonds to their own crystal, and are bonded to the other: 2 O of Sr₃Ti₂O₇ (from Ti to Sc)."]}, "run_times": ["structure search with the learned potential PET-MAD and D3 (252 atoms): 771 s on 16 vCPUs (AMD EPYC).", "r²SCAN+rVV10 potentials and edges of a bulk crystal in our DFT code, 2 runs (11 to 12 atoms): 5 to 9 s each on 16 vCPUs (AMD EPYC).", "HSE06 band edges of a bulk crystal in our DFT code, 2 runs (11 to 12 atoms): 7 to 14 s each on 16 vCPUs (AMD EPYC).", "r²SCAN+rVV10 relaxation of a slab in our DFT code, 3 runs (120 to 252 atoms): 202 to 1,964 s each on 16 vCPUs (Intel Xeon).", "r²SCAN+rVV10 single point of a slab in our DFT code, 3 runs (120 to 252 atoms): 70 to 507 s each on 16 vCPUs (Intel Xeon)."]}